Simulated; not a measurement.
{"material": "Fm-3m Ag(110) on F-43m AlAs(110)", "family": "metals on semiconductors and insulators", "design": {"substrate": "AlAs", "film": "Ag", "fit": 1}, "method": "One abrupt interface between two stoichiometric slabs in vacuum, at 0 K, with the film strained to the substrate. Indices are on the axes of each space group's standard setting. Each crystal was relaxed beforehand in r²SCAN+rVV10 in VASP. The learned potential PET-MAD ranked its faces and endings, and with D3 chose the arrangement, and but for magnetic metals and some other magnets set the film's thinning and inner displacements and each slab's far face, which DFT holds as they are. r²SCAN+rVV10 in our DFT code (PAW, 480 eV, dipole correction) relaxed up to 6 Å on each side of the interface, and the same atoms of each slab alone, for up to three pairs of endings. The values are those of the pair with the highest work of separation less the cost of its two cuts, which is the potential's less what the bare slabs gain in DFT. Band edges are those of the unstrained bulk crystals in HSE06, plus any spin–orbit shift from r²SCAN in VASP, lined up by the atoms' potentials in each slab's middle, and followed to the interface along any field there.", "check_against_measurements": {"summary": "The barriers were compared with published measurements on 249 pairs, whatever face was measured and with a pair's two barriers related by its measured gap, and were 0.45 eV off for electrons and 0.53 for holes (root mean square), with the largest misses on wide gaps. Their differences between two substrates under one metal beat predicting none, though for electrons only narrowly without the gaps of over 5 eV, but those between two metals on one substrate didn't: they were 0.44 eV off against 0.38, though 70% of those measured at 0.2 eV or more had the right sign. The works were compared with those of 62 pairs, mostly from liquid drops on ceramics or glass and then raised by 28% (the median by which the solid metals' calculated surface energies exceed their liquids' measured surface tensions), and were 0.76 J/m² too high on average, most of all on nitrides, SiC and diamond, and their differences were worse than predicting none (1.04 against 0.54 J/m²). The dipole is unchecked. Where two metals' barriers were calculated to differ by 0.65 eV or more, the measured difference was typically a third of that, so a ranking of metals is the calculation's, and may not hold in real contacts. The 25 electron barriers that were calculated at 0.6 eV or less, with 1.5 eV or more for holes, were 0.5 eV too low on average. About a fifth of the library was added after this comparison: most of its magnets, ordered alloys and semimetals, every crystal of over 24 atoms, and those with Pr, Nd or a noble gas. Eleven electron barriers with those metals, seven of them Cr's, were then 0.77 eV off, or 0.43 without Cr on BN, which was 2.2 eV too low. Three more were stopped unfinished.", "properties": {"electron barrier": {"bar": "missed, with an error in a change of substrate of 0.63 eV, against a bar of 0.40 and 1.31 for predicting no change", "least_change_taken_as_resolved": "0.65 eV"}, "hole barrier": {"bar": "missed, with an error in a change of substrate of 0.80 eV, against a bar of 0.40 and 1.71 for predicting no change", "least_change_taken_as_resolved": "0.8 eV"}}, "failed": {"a barrier's change between two metals on one substrate": "an error of 0.44 eV, against a bar of 0.40 and 0.38 for predicting no change", "work of separation": "an error in a change of 1.04 J/m², against a bar of 0.45 and 0.54 for predicting no change"}}, "known_limit": "Against measurements of liquid metals on crystals with a gap, this method's works of separation did worse than predicting no change. They are those of ideal, clean faces, and can be many times the measured ones, above all on diamond, SiC and nitrides. Our DFT code often warns that a k-mesh, which is shifted off Γ, lacks the crystal's symmetry. For 107 bulk crystals with that warning, the HSE06 gaps were within 0.1 eV of VASP's. Its effect on the slabs is untested.", "warnings": ["Nothing tests how far the two crystals would react in time, or whether this interface could be grown. Other faces, endings or oxygen contents can give very different values."], "substrate": {"formula": "AlAs", "space_group": "F-43m", "lattice_lengths_A": [5.667, 5.667, 5.667], "face": "(110)", "cells_in_the_ending": 1, "outer_planes_before_relaxing": "AlAs, AlAs at 2.0 Å", "on_the_relaxed_bare_face": "each element's outermost atom lies at a depth of 0.0 Å for As and 0.7 Å for Al", "hse06_gap_eV": 1.98, "r2scan_rvv10_gap_without_spin_orbit_coupling_eV": 1.76, "spin_orbit_coupling_included": true, "bare_ionisation_energy_eV": 5.74, "bare_electron_affinity_eV": 3.76}, "film": {"formula": "Ag", "space_group": "Fm-3m", "lattice_lengths_A": [4.083, 4.083, 4.083], "face": "(110)", "cells_in_the_ending": 1, "outer_planes_before_relaxing": "Ag, Ag at 1.4 Å, Ag at 2.9 Å", "note": "The lattice lengths are the unstrained crystal's, and the bare levels the strained film's.", "bare_work_function_eV": 4.24}, "fit": "2 cells of Ag(110) on 1 of AlAs(110), with [001] along [1-10], in 22.7 Å² and 34 atoms; the film is strained by −1.8% and −1.8% in the plane and +2.1% along its normal", "values": {"electron_barrier_eV": 0.99, "hole_barrier_eV": 0.99, "work_of_separation_J_per_m2": 1.21, "shortest_distance_across_A": 2.56, "interface_dipole_eV": -0.51}, "standard_errors": {}, "definitions": {"electron_barrier_eV": "The substrate's conduction edge less the Fermi level.", "hole_barrier_eV": "The Fermi level less the substrate's valence edge.", "work_of_separation_J_per_m2": "The energy to part the interface into two relaxed slabs, with the film still strained.", "shortest_distance_across_A": "The shortest distance between an atom of the substrate and one of the film.", "interface_dipole_eV": "How far joining raises the film's levels against the substrate's, from where a common vacuum level puts them."}, "search": ["the learned potential PET-MAD, with D3's dispersion, relaxed 32 placings, and has a work of separation of 1.22 J/m² for this one", "AlAs ends, before relaxing and in one cell of its face, in AlAs, AlAs at 2.0 Å"], "other_endings": [], "bonding": "shortest distance across 2.56 Å (Ag–As, the film's atom first); contacts within 1.17 times their covalent radii and 0.7 Å of both atoms' shortest: Ag–As 8.8 per nm² at 2.56–2.62 Å, Ag–Al 8.8 per nm² at 2.79–2.82 Å", "structure": {"cell_A": [[4.007, 0.0, 0.0], [0.0, 5.667, 0.0], [0.0, 0.0, 43.2]], "symbols": "Al As Al As Al As Al As Al As Al As Al As Al As Al As Ag Ag Ag Ag Ag Ag Ag Ag Ag Ag Ag Ag Ag Ag Ag Ag", "substrate_atoms": 18, "positions_from_the_learned_potential_A": [[4.0, 5.24, 8.08], [2.0, 4.08, 7.4], [2.0, 2.85, 9.52], [4.01, 1.43, 9.64], [0.0, 5.65, 11.64], [2.0, 4.22, 11.6], [2.0, 2.83, 13.62], [0.0, 1.42, 13.62], [0.0, 0.0, 15.62], [2.0, 4.25, 15.62], [2.0, 2.83, 17.63], [0.0, 1.42, 17.63], [0.0, 0.01, 19.64], [2.0, 4.27, 19.6], [2.0, 2.8, 21.54], [4.01, 1.42, 21.69], [4.01, 0.01, 23.71], [2.01, 4.23, 23.49], [3.98, 1.29, 35.8], [1.97, 5.54, 34.43], [3.98, 1.29, 32.91], [1.98, 5.54, 31.45], [3.98, 1.3, 29.98], [1.98, 5.55, 28.54], [3.98, 1.31, 26.99], [1.97, 5.61, 25.68], [3.98, 4.12, 35.8], [1.97, 2.7, 34.43], [3.98, 4.12, 32.91], [1.98, 2.7, 31.45], [3.98, 4.12, 29.99], [1.98, 2.71, 28.48], [3.98, 4.13, 27.06], [1.97, 2.69, 25.52]], "relaxed_positions_A": [[4.0, 5.24, 8.08], [2.0, 4.08, 7.4], [2.0, 2.85, 9.52], [4.01, 1.43, 9.64], [0.0, 5.65, 11.64], [2.0, 4.22, 11.6], [2.0, 2.83, 13.62], [0.0, 1.42, 13.62], [0.0, 0.0, 15.62], [2.0, 4.25, 15.62], [2.0, 2.83, 17.63], [0.0, 1.42, 17.63], [-0.0, 0.0, 19.65], [2.0, 4.26, 19.61], [2.0, 2.78, 21.54], [4.0, 1.4, 21.68], [4.0, -0.01, 23.72], [2.0, 4.23, 23.49], [3.98, 1.3, 35.81], [1.97, 5.55, 34.44], [3.98, 1.31, 32.92], [1.98, 5.55, 31.46], [3.98, 1.32, 29.98], [1.98, 5.57, 28.56], [3.98, 1.33, 27.0], [1.98, 5.65, 25.69], [3.98, 4.14, 35.81], [1.97, 2.72, 34.44], [3.98, 4.14, 32.92], [1.98, 2.72, 31.46], [3.98, 4.13, 29.98], [1.98, 2.72, 28.49], [3.98, 4.16, 27.04], [1.98, 2.72, 25.55]], "largest_force_eV_per_A": 0.028}, "run_times": ["structure search with the learned potential PET-MAD and D3 (34 atoms): 76 s on 16 vCPUs (AMD EPYC).", "r²SCAN+rVV10 potentials and edges of a bulk crystal in our DFT code (2 atoms): 4 s on 16 vCPUs (AMD EPYC).", "HSE06 band edges of a bulk crystal in our DFT code (2 atoms): 6 s on 16 vCPUs (AMD EPYC).", "r²SCAN+rVV10 relaxation of a slab in our DFT code, 3 runs (16 to 34 atoms): 14 to 86 s each on 16 vCPUs (AMD EPYC, Intel Xeon).", "r²SCAN+rVV10 single point of a slab in our DFT code, 3 runs (16 to 34 atoms): 23 to 88 s each on 16 vCPUs (AMD EPYC, Intel Xeon)."]}